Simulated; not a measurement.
{"formula": "TiSnF6", "space_group": "C2/c", "property": "orbital make-up of the electronic states", "method": {"name": "r²SCAN, with Löwdin's projections of the states", "program": "our DFT code", "known_error": "In our tests on 61 crystals, our DFT code and VASP agreed within 0.05 eV on a centre and 1 point on a share nine times in ten, but another choice of orbitals often changes a share by 10 to 60% of itself, and typically moves a centre by 0.1 eV, or by 0.3 for an early metal's d and 0.7 for a metal's p."}, "notes": ["Our DFT code projects the states on free atoms' orbitals, made orthogonal by Löwdin's method, and our own script averages over energy, so counts and shares are approximate.", "A shell's centre is the mean energy of the middle 80% of its filled states, over all its element's atoms, and its marks are the means around their 10% and 90% points. Its count includes its share of the bonds, so a formally empty shell has one too.", "What a shell has below the lowest energy that is counted, as in the 2s bands of N, O and F, is left out, so its count can be short.", "Energies are from the valence-band top, and states are counted down to −12 eV, or −17 for Sn 5s. A shell may have gaps between its marks, so its centre is a mean and needn't be a level. Weight in a distant band can pull a mark far out, and the centre too.", "The shares of the highest filled and the lowest empty state are means over any states that are degenerate with them. Those within 0.3 eV can differ, since a flatter band nearby can outweigh that state.", "The rest of the states lies in shells that aren't named, such as most elements' outer s, or in no orbital, as between the atoms. Most metals' empty p shells aren't projected on, so their neighbours' counts and shares take in part of that weight.", "These states are calculated without spin–orbit coupling, which would split Sn 5p.", "The remaining notes are on the crystal's structure and ground state.", "The gap of a halide in r²SCAN is typically 25 to 35% too narrow, by our tests."], "caution": "The crystal's structure or ground state is in some doubt; see the notes after the results.", "structure": {"cell": {"a": 9.748, "b": 5.015, "c": 9.907, "beta": 103.46}, "sites": [["Ti", "4c", 0.25, 0.25, 0], ["Sn", "4e", 0, 0.2419, 0.25], ["F", "8f", 0.0925, 0.417, 0.8781], ["F", "8f", 0.1435, 0.0523, 0.4975], ["F", "8f", 0.1868, 0.3753, 0.1545]], "relaxed_in": "r²SCAN", "starting_structure": "a guess, made by putting other elements into another crystal's structure, and relaxing or resizing it with learned potentials"}, "values": {"filled_shells": {"Ti 3d": {"electrons_per_atom": 1.7, "centre_eV": -4.73, "lower_mark_eV": -5.8, "upper_mark_eV": -3.1}, "Sn 5s": {"electrons_per_atom": 1.8, "centre_eV": -2.47, "lower_mark_eV": -7.0, "upper_mark_eV": -0.2}, "Sn 5p": {"electrons_per_atom": 0.7, "centre_eV": -3.8, "lower_mark_eV": -5.6, "upper_mark_eV": -0.3}, "F 2p": {"electrons_per_atom": 5.5, "centre_eV": -3.66, "lower_mark_eV": -5.3, "upper_mark_eV": -2.5}}, "shares_within_0.3_eV_of_the_valence_band_top_percent": {"Sn 5s": 53, "F 2p": 35, "Sn 5p": 7, "Ti 3d": 3, "the rest": 2}, "shares_within_0.3_eV_of_the_conduction_band_bottom_percent": {"Ti 3d": 82, "F 2p": 14, "Sn 5p": 2, "the rest": 2}, "shares_of_the_highest_filled_state_percent": {"Sn 5s": 54, "F 2p": 38, "Sn 5p": 7, "the rest": 1}, "shares_of_the_lowest_empty_state_percent": {"Ti 3d": 83, "F 2p": 12, "Sn 5p": 3, "the rest": 2}}, "ground_state": {"method": "r²SCAN", "program": "our DFT code", "energy_above_hull_meV_per_atom": 7, "magnetic_order": "none"}, "notes_on_the_results": {"notes": ["The remaining notes are on the crystal's structure and ground state.", "The crystal lies 7 meV per atom above another structure of this formula, one from our own calculations in space group P-1."]}, "run_times": {"this_property": ["Our DFT code, r²SCAN single point with density of states (16 atoms, 108 k-points, 1,014-point k-mesh for the density of states): 30 s on 16 vCPUs (AMD EPYC)."]}}